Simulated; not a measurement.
{"formula": "Sr5VN5", "space_group": "Pbcm", "property": "orbital make-up of the electronic states", "method": {"name": "r²SCAN, with Löwdin's projections of the states", "program": "our DFT code", "known_error": "In our tests on 61 crystals, our DFT code and VASP agreed within 0.05 eV on a centre and 1 point on a share nine times in ten, but another choice of orbitals often changes a share by 10 to 60% of itself, and typically moves a centre by 0.1 eV, or by 0.3 for an early metal's d and 0.7 for a metal's p."}, "notes": ["Our DFT code projects the states on free atoms' orbitals, made orthogonal by Löwdin's method, and our own script averages over energy, so counts and shares are approximate.", "A shell's centre is the mean energy of the middle 80% of its filled states, over all its element's atoms, and its marks are the means around their 10% and 90% points. Its count includes its share of the bonds, so a formally empty shell has one too.", "What a shell has below the lowest energy that is counted, as in the 2s bands of N, O and F, is left out, so its count can be short.", "Energies are from the valence-band top, and states are counted down to −12 eV. A shell may have gaps between its marks, so its centre is a mean and needn't be a level. Weight in a distant band can pull a mark far out, and the centre too.", "The shares of the highest filled and the lowest empty state are means over any states that are degenerate with them. Those within 0.3 eV can differ, since a flatter band nearby can outweigh that state.", "The empty d shell of Sr is projected on for the shares, and not for the counts.", "The d shell of Sr is wide enough to take in part of the neighbours' states, so its weight in the filled states can be too high.", "The remaining notes are on the crystal's structure and ground state.", "The gap in r²SCAN is typically 20 to 30% too narrow, by our tests."], "caution": "Some of these results are doubtful; see the notes after them.", "structure": {"cell": {"a": 6.363, "b": 17.513, "c": 7.157}, "sites": [["Sr", "4c", 0.0497, 0.25, 0], ["Sr", "4d", 0.1906, 0.0805, 0.25], ["Sr", "4d", 0.4897, 0.7365, 0.25], ["Sr", "8e", 0.2812, 0.5716, 0.009], ["V", "4d", 0.2965, 0.4076, 0.25], ["N", "4d", 0.0342, 0.451, 0.25], ["N", "4d", 0.1362, 0.6759, 0.25], ["N", "4d", 0.4841, 0.4852, 0.25], ["N", "8e", 0.3598, 0.1511, 0.5408]], "relaxed_in": "r²SCAN", "starting_structure": "a guess, made by putting other elements into another crystal's structure, and relaxing or resizing it with learned potentials"}, "values": {"filled_shells": {"V 3d": {"electrons_per_atom": 3.2, "centre_eV": -2.41, "lower_mark_eV": -2.8, "upper_mark_eV": -1.8}, "N 2p": {"electrons_per_atom": 4.6, "centre_eV": -1.4, "lower_mark_eV": -2.6, "upper_mark_eV": -0.3}}, "shares_within_0.3_eV_of_the_valence_band_top_percent": {"N 2p": 83, "Sr 4d": 12, "V 3d": 1, "the rest": 5}, "shares_within_0.3_eV_of_the_conduction_band_bottom_percent": {"Sr 4d": 30, "N 2p": 9, "V 3d": 3, "the rest": 57}, "shares_of_the_highest_filled_state_percent": {"N 2p": 86, "Sr 4d": 9, "V 3d": 1, "the rest": 4}, "shares_of_the_lowest_empty_state_percent": {"Sr 4d": 26, "N 2p": 7, "the rest": 66}}, "ground_state": {"method": "r²SCAN", "program": "our DFT code", "energy_above_hull_meV_per_atom": 0, "magnetic_order": "none"}, "notes_on_the_results": {"notes": ["The rest of the states lies in shells that aren't named, such as most elements' outer s, or in no orbital, as between the atoms. At the conduction-band bottom it is so large that the named shells are a poor description. Most metals' empty p shells aren't projected on, so their neighbours' counts and shares take in part of that weight."]}, "run_times": {"this_property": ["Our DFT code, r²SCAN single point with density of states, 2 runs (44 atoms, 48 k-points, 288-point k-mesh for the density of states): 2.6 to 3.1 min each on 16 vCPUs (AMD EPYC).", "Of these, the runs added for the analysis of the shells (methods run: r²SCAN) used 42 vCPU-minutes.", "Of these, the runs added for the analysis of the band edges (methods run: r²SCAN) used 50 vCPU-minutes.", "A calculation may also rest on runs that weren't added for it."]}}